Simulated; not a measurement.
{"material": "Pmmn Ag₃Sn(100) on P4₂/nmc HfO₂(101)", "family": "metals on semiconductors and insulators", "design": {"substrate": "HfO2 P4_2/nmc", "film": "Ag3Sn", "fit": 1}, "method": "One abrupt interface between two stoichiometric slabs in vacuum, at 0 K, with the film strained to the substrate. Indices are on the axes of each space group's standard setting. Each crystal was relaxed beforehand in r²SCAN+rVV10 in VASP. The learned potential PET-MAD ranked its faces and endings, and with D3 chose the arrangement, and but for magnetic metals and some other magnets set the film's thinning and inner displacements and each slab's far face, which DFT holds as they are. r²SCAN+rVV10 in our DFT code (PAW, 480 eV, dipole correction) relaxed up to 6 Å on each side of the interface, and the same atoms of each slab alone, for up to three pairs of endings. The values are those of the pair with the highest work of separation less the cost of its two cuts, which is the potential's less what the bare slabs gain in DFT. Band edges are those of the unstrained bulk crystals in HSE06, plus any spin–orbit shift from r²SCAN in VASP, lined up by the atoms' potentials in each slab's middle, and followed to the interface along any field there.", "check_against_measurements": {"summary": "The barriers were compared with published measurements on 249 pairs, whatever face was measured and with a pair's two barriers related by its measured gap, and were 0.45 eV off for electrons and 0.53 for holes (root mean square), with the largest misses on wide gaps. Their differences between two substrates under one metal beat predicting none, though for electrons only narrowly without the gaps of over 5 eV, but those between two metals on one substrate didn't: they were 0.44 eV off against 0.38, though 70% of those measured at 0.2 eV or more had the right sign. The works were compared with those of 62 pairs, mostly from liquid drops on ceramics or glass and then raised by 28% (the median by which the solid metals' calculated surface energies exceed their liquids' measured surface tensions), and were 0.76 J/m² too high on average, most of all on nitrides, SiC and diamond, and their differences were worse than predicting none (1.04 against 0.54 J/m²). The dipole is unchecked. Where two metals' barriers were calculated to differ by 0.65 eV or more, the measured difference was typically a third of that, so a ranking of metals is the calculation's, and may not hold in real contacts. The 25 electron barriers that were calculated at 0.6 eV or less, with 1.5 eV or more for holes, were 0.5 eV too low on average. About a fifth of the library was added after this comparison: most of its magnets, ordered alloys and semimetals, every crystal of over 24 atoms, and those with Pr, Nd or a noble gas. Eleven electron barriers with those metals, seven of them Cr's, were then 0.77 eV off, or 0.43 without Cr on BN, which was 2.2 eV too low. Three more were stopped unfinished.", "properties": {"electron barrier": {"bar": "missed, with an error in a change of substrate of 0.63 eV, against a bar of 0.40 and 1.31 for predicting no change", "least_change_taken_as_resolved": "0.65 eV"}, "hole barrier": {"bar": "missed, with an error in a change of substrate of 0.80 eV, against a bar of 0.40 and 1.71 for predicting no change", "least_change_taken_as_resolved": "0.8 eV"}}, "failed": {"a barrier's change between two metals on one substrate": "an error of 0.44 eV, against a bar of 0.40 and 0.38 for predicting no change", "work of separation": "an error in a change of 1.04 J/m², against a bar of 0.45 and 0.54 for predicting no change"}}, "warnings": ["Nothing tests how far the two crystals would react in time, or whether this interface could be grown. Other faces, endings or oxygen contents can give very different values."], "caution": "Some of these results are doubtful; see the notes after them.", "substrate": {"formula": "HfO2", "space_group": "P4_2/nmc", "lattice_lengths_A": [3.564, 3.564, 5.152], "face": "(101)", "cells_in_the_ending": 1, "outer_planes_before_relaxing": "O₂, Hf₂ at 0.9 Å, O₂ at 1.6 Å, O₂ at 3.1 Å", "on_the_relaxed_bare_face": "each element's outermost atom lies at a depth of 0.0 Å for O and 0.8 Å for Hf", "hse06_gap_eV": 6.3, "r2scan_rvv10_gap_without_spin_orbit_coupling_eV": 5.16, "spin_orbit_coupling_included": true, "bare_ionisation_energy_eV": 8.32, "bare_electron_affinity_eV": 2.02}, "film": {"formula": "Ag3Sn", "space_group": "Pmmn", "lattice_lengths_A": [4.764, 6.022, 5.165], "face": "(100)", "cells_in_the_ending": 1, "outer_planes_before_relaxing": "Ag₃Sn, Ag₃Sn at 2.4 Å", "on_the_relaxed_bare_face": "each element's outermost atom lies at a depth of 0.0 Å for Sn and 0.2 Å for Ag", "note": "The lattice lengths are the unstrained crystal's, and the bare levels the strained film's.", "bare_work_function_eV": 4.45}, "fit": "2 cells of Ag₃Sn(100) on 3 of HfO₂(101), with [010] along [10-1], in 67.0 Å² and 166 atoms; the film is strained by +4.0% and +3.5% in the plane and −3.5% along its normal", "values": {"electron_barrier_eV": 2.36, "hole_barrier_eV": 3.94, "work_of_separation_J_per_m2": 0.7, "shortest_distance_across_A": 2.41, "interface_dipole_eV": 0.07}, "standard_errors": {}, "definitions": {"electron_barrier_eV": "The substrate's conduction edge less the Fermi level.", "hole_barrier_eV": "The Fermi level less the substrate's valence edge.", "work_of_separation_J_per_m2": "The energy to part the interface into two relaxed slabs, with the film still strained.", "shortest_distance_across_A": "The shortest distance between an atom of the substrate and one of the film.", "interface_dipole_eV": "How far joining raises the film's levels against the substrate's, from where a common vacuum level puts them."}, "search": ["the learned potential PET-MAD, with D3's dispersion, relaxed 32 placings, and has a work of separation of 0.79 J/m² for this one", "HfO₂ ends, before relaxing and in one cell of its face, in O₂, Hf₂ at 0.9 Å, O₂ at 1.6 Å, O₂ at 3.1 Å", "Ag₃Sn ends, before relaxing and in one cell of its face, in Ag₃Sn, Ag₃Sn at 2.4 Å"], "other_endings": [], "bonding": "shortest distance across 2.41 Å (Ag–O, the film's atom first); contacts within 1.17 times their covalent radii and 0.7 Å of both atoms' shortest: Ag–O 3.0 per nm² at 2.41–2.42 Å, Sn–Hf 1.5 per nm² at 3.05 Å, Ag–Hf 1.5 per nm² at 3.52 Å", "structure": {"cell_A": [[0.0, 6.265, 0.0], [-10.693, 0.0, 0.0], [0.0, 0.0, 44.8]], "symbols": "O O Hf Hf O O O O Hf Hf O O O O Hf Hf O O O O Hf Hf O O O O Hf Hf O O O O Hf Hf O O O O Hf Hf O O O O Hf Hf O O O O Hf Hf O O O O Hf Hf O O O O Hf Hf O O O O Hf Hf O O O O Hf Hf O O O O Hf Hf O O O O Hf Hf O O O O Hf Hf O O O O Hf Hf O O O O Hf Hf O O O O Hf Hf O O O O Hf Hf O O O O Hf Hf O O Ag Ag Ag Sn Ag Ag Ag Sn Ag Ag Ag Sn Ag Ag Ag Sn Ag Ag Ag Sn Ag Ag Ag Sn Ag Ag Ag Sn Ag Ag Ag Sn Ag Ag Ag Sn Ag Ag Ag Sn", "substrate_atoms": 126, "positions_from_the_learned_potential_A": [[-5.36, 5.68, 6.93], [-7.13, 2.24, 7.13], [-7.12, 4.52, 7.86], [-5.35, 1.3, 7.76], [-5.34, 3.64, 8.44], [-7.13, 0.11, 8.69], [-5.35, 1.51, 9.83], [-7.13, 4.26, 10.09], [-7.13, 0.28, 10.73], [-5.35, 3.38, 10.69], [-5.35, 5.68, 11.31], [-7.13, 2.15, 11.58], [-5.35, 3.57, 12.77], [-7.13, 0.02, 13.06], [-7.13, 2.3, 13.65], [-5.35, 5.43, 13.65], [-5.35, 1.45, 14.24], [-7.13, 4.17, 14.52], [-5.35, 5.59, 15.7], [-7.13, 2.05, 15.99], [-7.13, 4.33, 16.58], [-5.35, 1.2, 16.58], [-5.35, 3.47, 17.17], [-7.13, 6.2, 17.45], [-5.35, 1.36, 18.63], [-7.13, 4.08, 18.92], [-7.13, 0.09, 19.51], [-5.35, 3.22, 19.51], [-5.35, 5.5, 20.1], [-7.13, 1.96, 20.38], [-5.36, 3.36, 21.59], [-7.12, 6.14, 21.89], [-7.15, 2.12, 22.43], [-5.36, 5.22, 22.4], [-5.36, 1.31, 23.15], [-7.15, 4.01, 23.33], [-5.3, 5.38, 24.45], [-7.17, 1.89, 24.84], [-7.11, 4.19, 25.36], [-5.38, 0.97, 25.33], [-5.38, 3.3, 26.07], [-6.91, 6.02, 26.32], [-1.8, 5.68, 6.93], [-3.56, 2.24, 7.13], [-3.55, 4.52, 7.86], [-1.79, 1.3, 7.76], [-1.78, 3.64, 8.44], [-3.57, 0.11, 8.69], [-1.79, 1.51, 9.83], [-3.56, 4.26, 10.09], [-3.56, 0.28, 10.73], [-1.78, 3.38, 10.69], [-1.78, 5.68, 11.31], [-3.56, 2.15, 11.58], [-1.78, 3.57, 12.77], [-3.56, 0.02, 13.06], [-3.56, 2.3, 13.65], [-1.78, 5.43, 13.65], [-1.78, 1.45, 14.24], [-3.56, 4.17, 14.52], [-1.78, 5.59, 15.7], [-3.56, 2.05, 15.99], [-3.56, 4.33, 16.58], [-1.78, 1.2, 16.58], [-1.78, 3.47, 17.17], [-3.56, 6.2, 17.45], [-1.78, 1.36, 18.63], [-3.56, 4.08, 18.92], [-3.56, 0.09, 19.51], [-1.78, 3.22, 19.51], [-1.78, 5.5, 20.1], [-3.56, 1.96, 20.38], [-1.76, 3.36, 21.58], [-3.57, 6.14, 21.89], [-3.57, 2.1, 22.43], [-1.79, 5.23, 22.4], [-1.79, 1.31, 23.15], [-3.55, 3.96, 23.29], [-1.8, 5.39, 24.45], [-3.57, 1.88, 24.88], [-3.56, 4.13, 25.34], [-1.78, 0.97, 25.32], [-1.75, 3.32, 26.07], [-3.54, 5.94, 26.29], [-8.93, 5.68, 6.93], [-10.69, 2.24, 7.13], [-10.68, 4.52, 7.86], [-8.92, 1.3, 7.76], [-8.91, 3.64, 8.44], [-0.01, 0.11, 8.69], [-8.91, 1.51, 9.83], [-10.69, 4.26, 10.09], [-10.69, 0.28, 10.73], [-8.91, 3.38, 10.69], [-8.91, 5.68, 11.31], [-10.69, 2.15, 11.58], [-8.91, 3.57, 12.77], [0.0, 0.02, 13.06], [0.0, 2.3, 13.65], [-8.91, 5.43, 13.65], [-8.91, 1.45, 14.24], [0.0, 4.17, 14.52], [-8.91, 5.59, 15.7], [0.0, 2.05, 15.99], [0.0, 4.33, 16.58], [-8.91, 1.2, 16.58], [-8.91, 3.47, 17.17], [0.0, 6.2, 17.45], [-8.91, 1.36, 18.63], [0.0, 4.08, 18.92], [0.0, 0.09, 19.51], [-8.91, 3.22, 19.51], [-8.91, 5.5, 20.1], [0.0, 1.96, 20.38], [-8.91, 3.39, 21.58], [-0.01, 6.15, 21.89], [-10.69, 2.13, 22.43], [-8.92, 5.26, 22.45], [-8.92, 1.3, 23.09], [-10.65, 4.02, 23.32], [-8.88, 5.49, 24.54], [-10.69, 1.92, 24.82], [-0.02, 4.21, 25.36], [-8.95, 1.07, 25.4], [-8.92, 3.41, 26.04], [-0.13, 6.07, 26.27], [-3.58, 4.68, 37.59], [-6.15, 0.05, 37.61], [-6.15, 3.04, 37.61], [-3.54, 1.55, 37.87], [-7.09, 1.55, 35.35], [-4.37, 0.05, 35.37], [-4.36, 3.05, 35.37], [-7.0, 4.68, 35.39], [-3.53, 4.68, 33.07], [-6.15, 6.25, 33.07], [-6.15, 3.11, 33.07], [-3.52, 1.54, 33.07], [-7.04, 1.58, 30.78], [-4.43, 0.09, 30.79], [-4.34, 3.19, 30.8], [-7.01, 4.67, 30.75], [-3.53, 4.84, 28.57], [-6.21, 6.25, 28.54], [-6.06, 3.07, 28.51], [-3.51, 1.59, 28.51], [-8.93, 4.68, 37.59], [-0.81, 0.05, 37.61], [-0.81, 3.04, 37.61], [-8.88, 1.55, 37.87], [-1.74, 1.55, 35.35], [-9.72, 0.05, 35.37], [-9.71, 3.05, 35.37], [-1.66, 4.68, 35.39], [-8.87, 4.68, 33.07], [-0.8, 6.25, 33.07], [-0.8, 3.11, 33.07], [-8.87, 1.54, 33.07], [-1.69, 1.48, 30.79], [-9.69, 6.21, 30.78], [-9.78, 3.03, 30.78], [-1.67, 4.65, 30.75], [-8.9, 4.54, 28.57], [-0.76, 6.2, 28.53], [-0.88, 3.0, 28.5], [-8.86, 1.53, 28.51]], "relaxed_positions_A": [[-5.36, 5.68, 6.93], [-7.13, 2.24, 7.13], [-7.12, 4.52, 7.86], [-5.35, 1.3, 7.76], [-5.34, 3.64, 8.44], [-7.13, 0.11, 8.69], [-5.35, 1.51, 9.83], [-7.13, 4.26, 10.09], [-7.13, 0.28, 10.73], [-5.35, 3.38, 10.69], [-5.35, 5.68, 11.31], [-7.13, 2.15, 11.58], [-5.35, 3.57, 12.77], [-7.13, 0.02, 13.06], [-7.13, 2.3, 13.65], [-5.35, 5.43, 13.65], [-5.35, 1.45, 14.24], [-7.13, 4.17, 14.52], [-5.35, 5.59, 15.7], [-7.13, 2.05, 15.99], [-7.13, 4.33, 16.58], [-5.35, 1.2, 16.58], [-5.35, 3.47, 17.17], [-7.13, 6.2, 17.45], [-5.35, 1.36, 18.63], [-7.13, 4.08, 18.92], [-7.13, 0.09, 19.51], [-5.35, 3.22, 19.51], [-5.35, 5.5, 20.1], [-7.13, 1.96, 20.38], [-5.35, 3.37, 21.58], [-7.09, 6.09, 21.84], [-7.18, 2.14, 22.43], [-5.35, 5.22, 22.44], [-5.38, 1.31, 23.12], [-7.16, 4.02, 23.35], [-5.3, 5.41, 24.49], [-7.28, 1.81, 24.72], [-7.14, 4.24, 25.37], [-5.46, 1.04, 25.29], [-5.42, 3.23, 25.94], [-6.98, 6.07, 26.33], [-1.8, 5.68, 6.93], [-3.56, 2.24, 7.13], [-3.55, 4.52, 7.86], [-1.79, 1.3, 7.76], [-1.78, 3.64, 8.44], [-3.57, 0.11, 8.69], [-1.79, 1.51, 9.83], [-3.56, 4.26, 10.09], [-3.56, 0.28, 10.73], [-1.78, 3.38, 10.69], [-1.78, 5.68, 11.31], [-3.56, 2.15, 11.58], [-1.78, 3.57, 12.77], [-3.56, 0.02, 13.06], [-3.56, 2.3, 13.65], [-1.78, 5.43, 13.65], [-1.78, 1.45, 14.24], [-3.56, 4.17, 14.52], [-1.78, 5.59, 15.7], [-3.56, 2.05, 15.99], [-3.56, 4.33, 16.58], [-1.78, 1.2, 16.58], [-1.78, 3.47, 17.17], [-3.56, 6.2, 17.45], [-1.78, 1.36, 18.63], [-3.56, 4.08, 18.92], [-3.56, 0.09, 19.51], [-1.78, 3.22, 19.51], [-1.78, 5.5, 20.1], [-3.56, 1.96, 20.38], [-1.77, 3.36, 21.58], [-3.57, 6.13, 21.89], [-3.57, 2.09, 22.47], [-1.79, 5.22, 22.41], [-1.78, 1.29, 23.13], [-3.56, 3.96, 23.33], [-1.74, 5.37, 24.44], [-3.58, 1.78, 24.82], [-3.55, 4.12, 25.37], [-1.76, 0.95, 25.33], [-1.72, 3.21, 25.94], [-3.4, 5.87, 26.32], [-8.93, 5.68, 6.93], [-10.69, 2.24, 7.13], [-10.68, 4.52, 7.86], [-8.92, 1.3, 7.76], [-8.91, 3.64, 8.44], [-0.01, 0.11, 8.69], [-8.91, 1.51, 9.83], [-10.69, 4.26, 10.09], [-10.69, 0.28, 10.73], [-8.91, 3.38, 10.69], [-8.91, 5.68, 11.31], [-10.69, 2.15, 11.58], [-8.91, 3.57, 12.77], [0.0, 0.02, 13.06], [0.0, 2.3, 13.65], [-8.91, 5.43, 13.65], [-8.91, 1.45, 14.24], [0.0, 4.17, 14.52], [-8.91, 5.59, 15.7], [0.0, 2.05, 15.99], [0.0, 4.33, 16.58], [-8.91, 1.2, 16.58], [-8.91, 3.47, 17.17], [0.0, 6.2, 17.45], [-8.91, 1.36, 18.63], [0.0, 4.08, 18.92], [0.0, 0.09, 19.51], [-8.91, 3.22, 19.51], [-8.91, 5.5, 20.1], [0.0, 1.96, 20.38], [-8.89, 3.42, 21.56], [-0.05, 6.08, 21.84], [-10.67, 2.12, 22.45], [-8.91, 5.31, 22.48], [-8.92, 1.2, 22.77], [-10.61, 3.99, 23.34], [-8.9, 5.56, 24.56], [-10.59, 1.8, 24.75], [-0.01, 4.21, 25.36], [-8.95, 1.05, 25.66], [-8.91, 3.37, 26.0], [-0.12, 6.03, 26.33], [-3.6, 4.87, 37.7], [-6.17, 0.24, 37.72], [-6.17, 3.22, 37.71], [-3.55, 1.74, 37.98], [-7.1, 1.73, 35.46], [-4.38, 0.23, 35.48], [-4.38, 3.23, 35.48], [-7.02, 4.86, 35.49], [-3.54, 4.86, 33.17], [-6.16, 6.43, 33.17], [-6.16, 3.29, 33.17], [-3.54, 1.73, 33.17], [-7.05, 1.68, 30.91], [-4.4, 0.21, 30.87], [-4.38, 3.34, 30.9], [-6.97, 4.89, 30.84], [-3.59, 4.9, 28.59], [-6.12, 6.46, 28.56], [-6.17, 3.18, 28.63], [-3.53, 1.79, 28.6], [-8.94, 4.87, 37.7], [-0.82, 0.24, 37.72], [-0.82, 3.22, 37.71], [-8.9, 1.74, 37.98], [-1.76, 1.73, 35.46], [-9.73, 0.23, 35.48], [-9.72, 3.23, 35.48], [-1.67, 4.86, 35.49], [-8.89, 4.86, 33.17], [-0.82, 6.43, 33.17], [-0.82, 3.29, 33.17], [-8.88, 1.73, 33.17], [-1.73, 1.68, 30.91], [-9.75, 6.43, 30.89], [-9.78, 3.23, 30.92], [-1.67, 4.84, 30.83], [-8.96, 4.76, 28.72], [-0.84, 6.41, 28.6], [-0.8, 3.13, 28.61], [-8.85, 1.74, 28.64]], "largest_force_eV_per_A": 0.075}, "notes_on_the_results": {"known_limit": "Against measurements of liquid metals on crystals with a gap, this method's works of separation did worse than predicting no change. They are those of ideal, clean faces, and can be many times the measured ones, above all on diamond, SiC and nitrides. "}, "run_times": ["structure search with the learned potential PET-MAD and D3 (166 atoms): 445 s on 16 vCPUs (AMD EPYC).", "r²SCAN+rVV10 potentials and edges of a bulk crystal in our DFT code (6 atoms): 4 s on 16 vCPUs (AMD EPYC).", "HSE06 band edges of a bulk crystal in our DFT code (6 atoms): 7 s on 16 vCPUs (AMD EPYC).", "r²SCAN+rVV10 relaxation of a slab in our DFT code, 3 runs (40 to 166 atoms): 79 to 2,500 s each on 16 vCPUs (AMD EPYC, Intel Xeon).", "r²SCAN+rVV10 single point of a slab in our DFT code (166 atoms): 471 s on 60 vCPUs (Intel Xeon).", "r²SCAN+rVV10 single point of a slab in our DFT code, 2 runs (40 to 126 atoms): 88 to 234 s each on 16 vCPUs (AMD EPYC, Intel Xeon)."]}